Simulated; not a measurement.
{"formula": "Ga6GeTe10", "space_group": "C2", "property": "band gap", "method": {"name": "HSE06, without phonons or spin–orbit coupling, but for the values that name the coupling", "program": "dft", "known_error": "In our tests on 150 semiconductors to which it gave 1 to 4 eV, HSE06 missed the measured gap by 0.3 eV on average, and was up to about 1 eV too narrow in ionic ones."}, "notes": ["HSE06's band edges were sought on its k-mesh, at points where the ground state's bands lie at or near their edges, and where its own levels pointed to a narrower gap. So a place that symmetry doesn't fix is usually taken from those bands, and is only rough.", "The change that spin–orbit coupling makes to the gap is from HSE06 made self-consistent with it.", "HSE06's band edges weren't searched for again with the coupling, so its gap with that may really be narrower.", "In our tests on 16 gaps under 4 eV, HSE06 with the coupling was 0.2 eV narrower than measured on average, and it can be 1 eV narrower in an ionic crystal.", "Coordinates of k are in the reciprocal axes of the conventional cell."], "caution": "The crystal's structure or ground state is in some doubt; see the notes after the results.", "values": {"band_gap_eV": 1.43, "gap_type": "indirect", "valence_top_at": "near k = (0, 0.41, 0)", "conduction_bottom_at": "near k = (0.07, 0.55, −0.25)", "least_direct_gap_eV": 1.53, "least_direct_gap_at": "near k = (0.11, 0.51, −0.16)", "band_gap_with_spin_orbit_eV": 1.24, "least_direct_gap_with_spin_orbit_eV": 1.36}, "structure": {"cell": {"a": 14.558, "b": 14.305, "c": 10.176, "beta": 90.04}, "sites": [["Ga", "4c", 0.0408, 0, 0.1661], ["Ga", "4c", 0.0448, 0.4883, 0.6701], ["Ga", "4c", 0.1394, 0.7993, 0.9295], ["Ga", "4c", 0.2078, 0.4187, 0.3779], ["Ga", "4c", 0.2192, 0.1357, 0.3379], ["Ga", "4c", 0.2481, 0.369, 0.7487], ["Ge", "4c", 0.1373, 0.6525, 0.2547], ["Te", "2a", 0, 0.6949, 0], ["Te", "2b", 0, 0.6164, 0.5], ["Te", "4c", 0.059, 0.1705, 0.242], ["Te", "4c", 0.0864, 0.8756, 0.3406], ["Te", "4c", 0.0992, 0.4583, 0.1786], ["Te", "4c", 0.1184, 0.3335, 0.5691], ["Te", "4c", 0.1281, 0.9817, 0.9336], ["Te", "4c", 0.1704, 0.7841, 0.6714], ["Te", "4c", 0.1822, 0.5331, 0.8286], ["Te", "4c", 0.2085, 0.0791, 0.5864], ["Te", "4c", 0.2252, 0.2359, 0.923]], "relaxed_in": "r²SCAN+rVV10", "starting_structure": "a guess, made by putting other elements into another crystal's structure, and relaxing or resizing it with learned potentials"}, "ground_state": {"method": "r²SCAN+rVV10", "program": "dft", "energy_above_hull_meV_per_atom": 6, "band_gap_eV": 1.05, "band_gap_with_spin_orbit_eV": 0.89, "magnetic_order": "none"}, "notes_on_the_results": {"notes": ["At their nearest, the two edges' k-points lie 0.17 Å⁻¹ apart.", "The remaining notes are on the crystal's structure and ground state.", "The ground state's band edges weren't searched for again with spin–orbit coupling, so its gap with that may be too wide."]}, "run_times": {"this_property": ["HSE06 single point with band energies, 2 runs (34 atoms, 4 k-points): 75 s (bands at 3 k-points) and 85 s (bands at 6 k-points) on 32 vCPUs (Intel Xeon).", "HSE06+SOC single point with band energies (34 atoms, 4 k-points, bands at 3 k-points): 6.4 min on 32 vCPUs (AMD EPYC).", "Together these used 4.8 vCPU-hours."]}}